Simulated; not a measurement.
{"series": "Adsorption of EtSH on monoclinic HfO₂(-111), beyond DFT", "what_changes": "how the surface is ended", "about": "These values are gathered from the members' own records, and the series may have further members that aren't given here. A pair of members is compared in the methods that have both. The methods disagree on it if two put it in opposite orders, each by more than any stated margin, and it's otherwise too close to tell if one is within that margin. Signs are counted likewise. A percentage is null where the mean size is within the margin. Agreement between methods doesn't show that they're right.", "quantities": [{"quantity": "adsorption energy, in eV", "methods_and_checks": ["Plane-wave PAW DFT, with one adsorbate in a periodic slab's cell. A learned potential proposed the poses, r²SCAN+rVV10 relaxed the best, and the other functionals took its lowest structure, which they relaxed again on metals and left as it was elsewhere, so another form may be lower in them. Each value is for the lowest structure found in which the adsorbate stays whole, counted from the clean slab and the free adsorbate, and is negative for binding. A member that reacted in every start, or in effect in its lowest structure, is missing. Reactions weren't searched for and no barrier was calculated, so a member with no remark on a lower product may be only metastable too. Members can also differ in their cell, as each one's coverage shows, and unlike surfaces in their slab's thickness and in how fully they're ended. The methods beyond DFT are single points on r²SCAN+rVV10's structures. The RPA takes the whole slab and PBEsol's orbitals, and rSE adds renormalised single excitations. A CCSD(T)-corrected value is RPA+rSE's on the slab, or failing that r²SCAN+rVV10's, plus CCSD(T)'s difference from it on a capped cluster."], "members": [{"member": "bare monoclinic HfO₂(-111)", "note": "0.8 per nm²; S bonded to the surface's Hf at 2.78 Å, hydrogen-bonded; the search also met a lower product of a reaction, at -1.69 eV in r²SCAN+rVV10; in r²SCAN+rVV10 its class is unchecked against measurements; in RPA+rSE its class is unchecked against measurements", "RPA+rSE": -1.19, "RPA": -0.96, "r²SCAN+rVV10": -1.18, "rev-vdW-DF2": -1.03, "RPBE-D3": -1.0, "HSE06-D3": -1.25, "ωB97M-V": -1.15}, {"member": "chlorinated monoclinic HfO₂(-111), with 2.3 terminal Cl and 6.9 bridging Cl per nm²", "note": "0.8 per nm²; hydrogen-bonded; in r²SCAN+rVV10 its class is unchecked against measurements; in RPA+rSE its class is unchecked against measurements", "RPA+rSE": -0.43, "RPA": -0.31, "r²SCAN+rVV10": -0.42, "rev-vdW-DF2": -0.38, "RPBE-D3": -0.4, "HSE06-D3": -0.52, "ωB97M-V": -0.46}, {"member": "fluorinated monoclinic HfO₂(-111), with 18.3 F per nm²", "note": "0.8 per nm²; S bonded to the surface's Hf at 2.91 Å, with 1 Hf–F bond of the slab opened; counted from a metastable form of the clean slab; in r²SCAN+rVV10 its class is unchecked against measurements; in RPA+rSE its class is unchecked against measurements", "RPA+rSE": -0.94, "RPA": -0.84, "r²SCAN+rVV10": -0.95, "rev-vdW-DF2": -0.77, "RPBE-D3": -0.64, "HSE06-D3": -1.03, "ωB97M-V": -0.93}, {"member": "hydroxylated monoclinic HfO₂(-111), with 2.3 terminal OH and 2.3 bridging OH per nm²", "note": "0.8 per nm²; S bonded to the surface's Hf at 2.81 Å, hydrogen-bonded; in r²SCAN+rVV10 its class is unchecked against measurements; in RPA+rSE its class is unchecked against measurements", "RPA+rSE": -1.12, "RPA": -0.92, "r²SCAN+rVV10": -1.12, "rev-vdW-DF2": -0.97, "RPBE-D3": -0.96, "HSE06-D3": -1.19, "ωB97M-V": -1.1}, {"member": "hydroxylated monoclinic HfO₂(-111), with 2.3 terminal OH, 2.3 bridging OH and 2.3 H₂O per nm²", "note": "0.8 per nm²; S bonded to the surface's Hf at 2.87 Å; in r²SCAN+rVV10 its class is unchecked against measurements; in RPA+rSE its class is unchecked against measurements", "RPA+rSE": -0.96, "RPA": -0.74, "r²SCAN+rVV10": -0.97, "rev-vdW-DF2": -0.79, "RPBE-D3": -0.8, "HSE06-D3": -1.0, "ωB97M-V": -0.96}], "agreement": {"margin": 0.05, "all methods": {"on_each_member's_sign": {"agree": 5, "disagree": 0}, "on_each_pair's_order": {"agree": 8, "disagree": 1, "too_close_to_tell": 1}}, "RPA against RPA+rSE": {"on_each_member's_sign": {"agree": 5, "disagree": 0}, "on_each_pair's_order": {"agree": 8, "disagree": 0, "too_close_to_tell": 2}, "mean_difference": 0.174, "mean_absolute_difference_as_percent_of_the_mean_size": 18.8, "mean_absolute_difference_in_changes_between_members_as_percent_of_their_mean_size": 21.2}, "r²SCAN+rVV10 against RPA+rSE": {"on_each_member's_sign": {"agree": 5, "disagree": 0}, "on_each_pair's_order": {"agree": 9, "disagree": 0, "too_close_to_tell": 1}, "mean_difference": 0.0, "mean_absolute_difference_as_percent_of_the_mean_size": 0.9, "mean_absolute_difference_in_changes_between_members_as_percent_of_their_mean_size": 3.5}, "rev-vdW-DF2 against RPA+rSE": {"on_each_member's_sign": {"agree": 5, "disagree": 0}, "on_each_pair's_order": {"agree": 9, "disagree": 0, "too_close_to_tell": 1}, "mean_difference": 0.14, "mean_absolute_difference_as_percent_of_the_mean_size": 15.1, "mean_absolute_difference_in_changes_between_members_as_percent_of_their_mean_size": 15.3}, "RPBE-D3 against RPA+rSE": {"on_each_member's_sign": {"agree": 5, "disagree": 0}, "on_each_pair's_order": {"agree": 8, "disagree": 0, "too_close_to_tell": 2}, "mean_difference": 0.168, "mean_absolute_difference_as_percent_of_the_mean_size": 18.1, "mean_absolute_difference_in_changes_between_members_as_percent_of_their_mean_size": 33.5}, "HSE06-D3 against RPA+rSE": {"on_each_member's_sign": {"agree": 5, "disagree": 0}, "on_each_pair's_order": {"agree": 9, "disagree": 0, "too_close_to_tell": 1}, "mean_difference": -0.07, "mean_absolute_difference_as_percent_of_the_mean_size": 7.5, "mean_absolute_difference_in_changes_between_members_as_percent_of_their_mean_size": 7.6}, "ωB97M-V against RPA+rSE": {"on_each_member's_sign": {"agree": 5, "disagree": 0}, "on_each_pair's_order": {"agree": 8, "disagree": 0, "too_close_to_tell": 2}, "mean_difference": 0.008, "mean_absolute_difference_as_percent_of_the_mean_size": 2.2, "mean_absolute_difference_in_changes_between_members_as_percent_of_their_mean_size": 9.4}}}]}